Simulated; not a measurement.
{"material": "P-3m1 La₂O₃(0001) on P4/nmm PbClF(001)", "family": "junctions of semiconductors and insulators", "design": {"substrate": "PbClF", "film": "La2O3", "fit": 1}, "method": "One abrupt interface between two stoichiometric slabs in vacuum, at 0 K, with the film strained to the substrate. Indices are on the axes of each space group's standard setting. Each crystal was relaxed beforehand in r²SCAN+rVV10 in VASP. The learned potential PET-MAD ranked its faces and endings, and with D3 chose the arrangement, and but for magnetic metals and some other magnets set the film's thinning and inner displacements and each slab's far face, which DFT holds as they are. r²SCAN+rVV10 in our DFT code (PAW, 480 eV, dipole correction) relaxed up to 6 Å on each side of the interface, and the same atoms of each slab alone, for up to three pairs of endings. The values are those of the pair with the highest work of separation less the cost of its two cuts, which is the potential's less what the bare slabs gain in DFT. Band edges are those of the unstrained bulk crystals in HSE06, plus any spin–orbit shift, lined up by the atoms' potentials in each slab's middle, and followed to the interface along any field there. The spin–orbit shifts of PbClF are HSE06's own, on that build. They're how far the whole zone's edges move, against the mean potential, when the coupling is turned on. The spin–orbit shifts of La₂O₃ are from r²SCAN in VASP.", "check_against_measurements": {"summary": "The valence offsets were compared with published measurements on 103 pairs, whatever face was measured, and the conduction offsets on 40, many of them derived from measured gaps. They were 0.91 and 0.93 eV off (root mean square). Half of the valence offsets were within 0.38 eV, but 19 missed by over 1 eV, and the worst by 3.9 eV. Sorted afterwards, those with a face that is said to be made neutral by a partly filled plane, or with a warning of a field, did no better than predicting no change, and those with a gap of over 6 eV were about 1.2 eV off. The work and the dipole are unchecked. About a fifth of the library was added after this comparison: most of its magnets, ordered alloys and semimetals, every crystal of over 24 atoms, and those with Pr, Nd or a noble gas.", "properties": {"valence offset": {"bar": "missed, with a mean error in a change of 0.92 eV, against a bar of 0.35 and 1.76 for predicting no change", "least_change_taken_as_resolved": "0.95 eV"}, "conduction offset": {"bar": "missed, with a mean error in a change of 0.70 eV, against a bar of 0.35 and 1.42 for predicting no change", "least_change_taken_as_resolved": "0.95 eV"}}}, "warnings": ["Nothing tests how far the two crystals would react in time, or whether this interface could be grown. Other faces, endings or oxygen contents can give very different values."], "caution": "Some of these results are doubtful; see the notes after them.", "substrate": {"formula": "PbClF", "space_group": "P4/nmm", "lattice_lengths_A": [4.088, 4.088, 7.194], "face": "(001)", "cells_in_the_ending": 1, "outer_planes_before_relaxing": "Cl, Pb at 1.0 Å, F₂ at 2.5 Å", "on_the_relaxed_bare_face": "each element's outermost atom lies at a depth of 0.0 Å for Cl, 1.1 Å for Pb and 2.6 Å for F", "hse06_gap_eV": 4.19, "r2scan_rvv10_gap_without_spin_orbit_coupling_eV": 3.88, "spin_orbit_coupling_included": true, "bare_ionisation_energy_eV": 8.15, "bare_electron_affinity_eV": 3.96}, "film": {"formula": "La2O3", "space_group": "P-3m1", "lattice_lengths_A": [3.924, 3.924, 6.077], "face": "(0001)", "cells_in_the_ending": 1, "outer_planes_before_relaxing": "O, La at 0.7 Å, O at 2.1 Å", "on_the_relaxed_bare_face": "each element's outermost atom lies at a depth of 0.0 Å for O and 0.5 Å for La", "note": "The lattice lengths are the unstrained crystal's, and the bare levels the strained film's.", "hse06_gap_eV": 5.27, "r2scan_rvv10_gap_without_spin_orbit_coupling_eV": 4.18, "spin_orbit_coupling_included": true, "bare_ionisation_energy_eV": 6.1, "bare_electron_affinity_eV": 0.82}, "fit": "6 cells of La₂O₃(0001) on 5 of PbClF(001), with [11-20] along [100], in 83.5 Å² and 180 atoms; the film is strained by +4.2% and +0.2% in the plane and −2.8% along its normal", "values": {"valence_offset_eV": 0.69, "conduction_offset_eV": 1.77, "work_of_separation_J_per_m2": 0.46, "shortest_distance_across_A": 2.3, "interface_dipole_eV": -1.37, "alignment": "staggered (type II), with the lower conduction edge in PbClF and the higher valence edge in La₂O₃"}, "standard_errors": {}, "definitions": {"valence_offset_eV": "The film's valence edge less the substrate's.", "conduction_offset_eV": "The film's conduction edge less the substrate's.", "work_of_separation_J_per_m2": "The energy to part the interface into two relaxed slabs, with the film still strained.", "shortest_distance_across_A": "The shortest distance between an atom of the substrate and one of the film.", "interface_dipole_eV": "How far joining raises the film's levels against the substrate's, from where a common vacuum level puts them."}, "search": ["the learned potential PET-MAD, with D3's dispersion, relaxed 32 placings, and has a work of separation of 0.58 J/m² for this one", "PbClF ends, before relaxing and in one cell of its face, in Cl, Pb at 1.0 Å, F₂ at 2.5 Å", "La₂O₃ ends, before relaxing and in one cell of its face, in O, La at 0.7 Å, O at 2.1 Å"], "other_endings": [], "bonding": "shortest distance across 2.30 Å (O–Pb, the film's atom first); contacts within 1.17 times their covalent radii and 0.7 Å of both atoms' shortest: O–Pb 2.4 per nm² at 2.30–2.40 Å, La–Cl 7.2 per nm² at 2.98–3.41 Å", "structure": {"cell_A": [[4.088, 0.0, 0.0], [0.0, 20.438, 0.0], [0.0, 0.0, 51.2]], "symbols": "Cl Pb F F Pb Cl Cl Pb F F Pb Cl Cl Pb F F Pb Cl Cl Pb F F Pb Cl Cl Pb F F Pb Cl Cl Pb F F Pb Cl Cl Pb F F Pb Cl Cl Pb F F Pb Cl Cl Pb F F Pb Cl Cl Pb F F Pb Cl Cl Pb F F Pb Cl Cl Pb F F Pb Cl Cl Pb F F Pb Cl Cl Pb F F Pb Cl Cl Pb F F Pb Cl O La O La O O La O La O O La O La O O La O La O O La O La O O La O La O O La O La O O La O La O O La O La O O La O La O O La O La O O La O La O O La O La O O La O La O O La O La O O La O La O O La O La O O La O La O", "substrate_atoms": 90, "positions_from_the_learned_potential_A": [[2.05, 0.0, 6.65], [4.08, 2.04, 7.74], [0.0, 0.01, 9.24], [2.05, 2.05, 9.23], [2.04, 0.0, 10.72], [0.0, 2.04, 11.79], [2.04, 0.0, 13.93], [0.0, 2.04, 14.97], [0.0, 0.0, 16.45], [2.04, 2.04, 16.45], [2.04, 0.0, 17.93], [0.0, 2.04, 18.98], [2.04, 0.0, 21.12], [4.07, 1.97, 22.13], [4.08, 0.04, 23.75], [2.03, 2.08, 23.66], [1.97, 0.13, 25.66], [4.03, 2.34, 26.44], [2.05, 4.09, 6.65], [4.08, 6.12, 7.74], [0.0, 4.09, 9.24], [2.05, 6.14, 9.23], [2.04, 4.09, 10.72], [0.0, 6.13, 11.79], [2.04, 4.09, 13.93], [0.0, 6.13, 14.97], [0.0, 4.09, 16.45], [2.04, 6.13, 16.45], [2.04, 4.09, 17.93], [0.0, 6.13, 18.98], [2.04, 4.09, 21.12], [4.08, 6.24, 22.15], [4.08, 4.07, 23.59], [2.05, 6.08, 23.62], [2.03, 4.11, 24.83], [0.01, 5.94, 26.22], [2.05, 8.18, 6.65], [4.08, 10.21, 7.74], [0.0, 8.18, 9.24], [2.05, 10.22, 9.23], [2.04, 8.18, 10.72], [0.0, 10.22, 11.79], [2.04, 8.18, 13.93], [0.0, 10.22, 14.97], [0.0, 8.18, 16.45], [2.04, 10.22, 16.45], [2.04, 8.18, 17.93], [0.0, 10.22, 18.98], [2.04, 8.18, 21.12], [0.01, 10.07, 22.31], [0.02, 8.15, 23.7], [2.07, 10.3, 23.71], [2.08, 8.08, 25.74], [0.12, 10.26, 26.37], [2.05, 12.27, 6.65], [4.08, 14.3, 7.74], [0.0, 12.27, 9.24], [2.05, 14.31, 9.23], [2.04, 12.26, 10.72], [0.0, 14.31, 11.79], [2.04, 12.26, 13.93], [0.0, 14.31, 14.97], [0.0, 12.26, 16.45], [2.04, 14.31, 16.45], [2.04, 12.26, 17.93], [0.0, 14.31, 18.98], [2.04, 12.26, 21.12], [4.08, 14.29, 21.92], [0.01, 12.29, 23.66], [2.03, 14.33, 23.62], [2.03, 12.31, 24.97], [4.05, 14.26, 26.19], [2.05, 16.36, 6.65], [4.08, 18.39, 7.74], [0.0, 16.36, 9.24], [2.05, 18.4, 9.23], [2.04, 16.35, 10.72], [0.0, 18.39, 11.79], [2.04, 16.35, 13.93], [0.0, 18.39, 14.97], [0.0, 16.35, 16.45], [2.04, 18.39, 16.45], [2.04, 16.35, 17.93], [0.0, 18.39, 18.98], [2.04, 16.35, 21.12], [4.07, 18.55, 22.32], [4.08, 16.34, 23.69], [2.04, 18.33, 23.73], [2.04, 16.29, 24.96], [0.01, 18.46, 26.36], [3.9, 13.06, 44.55], [1.86, 14.13, 43.98], [3.9, 15.44, 42.47], [3.9, 13.22, 41.03], [1.85, 14.31, 40.39], [3.9, 13.23, 38.63], [1.85, 14.32, 38.0], [3.89, 15.48, 36.56], [3.9, 13.25, 35.12], [1.85, 14.34, 34.5], [3.86, 13.21, 32.83], [1.82, 14.27, 32.13], [3.94, 15.22, 30.7], [3.92, 13.38, 29.18], [1.88, 14.46, 28.65], [1.86, 9.66, 44.55], [3.9, 10.73, 43.98], [1.86, 12.03, 42.47], [1.85, 9.81, 41.03], [3.9, 10.9, 40.39], [1.85, 9.82, 38.63], [3.9, 10.91, 38.0], [1.85, 12.08, 36.56], [1.85, 9.84, 35.12], [3.9, 10.93, 34.5], [1.89, 9.86, 32.62], [3.92, 11.04, 32.02], [1.65, 12.32, 30.8], [1.64, 9.9, 29.15], [3.68, 10.99, 29.33], [3.9, 6.25, 44.55], [1.86, 7.32, 43.98], [3.9, 8.63, 42.47], [3.9, 6.4, 41.03], [1.85, 7.5, 40.39], [3.9, 6.41, 38.63], [1.85, 7.5, 38.0], [3.89, 8.67, 36.56], [3.9, 6.44, 35.12], [1.85, 7.53, 34.5], [3.99, 6.38, 32.74], [1.93, 7.54, 32.09], [0.21, 8.4, 30.48], [0.02, 6.49, 29.13], [2.03, 7.85, 28.02], [1.86, 2.85, 44.55], [3.9, 3.91, 43.98], [1.86, 5.22, 42.47], [1.85, 3.0, 41.03], [3.9, 4.09, 40.39], [1.85, 3.01, 38.63], [3.9, 4.1, 38.0], [1.85, 5.27, 36.56], [1.85, 3.03, 35.12], [3.9, 4.12, 34.5], [1.82, 3.12, 32.52], [3.86, 4.2, 31.96], [2.14, 5.8, 30.41], [2.2, 2.82, 28.94], [0.11, 3.99, 29.29], [3.9, 19.88, 44.55], [1.86, 0.51, 43.98], [3.9, 1.81, 42.47], [3.9, 20.03, 41.03], [1.85, 0.68, 40.39], [3.9, 20.04, 38.63], [1.85, 0.69, 38.0], [3.89, 1.86, 36.56], [3.9, 20.06, 35.12], [1.85, 0.72, 34.5], [3.85, 20.07, 32.78], [1.83, 0.68, 32.08], [3.51, 1.49, 30.38], [3.92, 19.94, 29.09], [1.92, 0.47, 28.01], [1.86, 16.47, 44.55], [3.9, 17.54, 43.98], [1.86, 18.85, 42.47], [1.85, 16.62, 41.03], [3.9, 17.71, 40.39], [1.85, 16.63, 38.63], [3.9, 17.72, 38.0], [1.85, 18.89, 36.56], [1.85, 16.66, 35.12], [3.9, 17.75, 34.5], [1.85, 16.73, 32.55], [3.89, 17.85, 32.06], [1.7, 19.23, 30.66], [1.75, 16.52, 29.48], [3.78, 17.65, 29.37]], "relaxed_positions_A": [[2.05, 0.0, 6.65], [4.08, 2.04, 7.74], [0.0, 0.01, 9.24], [2.05, 2.05, 9.23], [2.04, 0.0, 10.72], [0.0, 2.04, 11.79], [2.04, 0.0, 13.93], [0.0, 2.04, 14.97], [0.0, 0.0, 16.45], [2.04, 2.04, 16.45], [2.04, 0.0, 17.93], [0.0, 2.04, 18.98], [2.04, 0.0, 21.12], [4.07, 1.99, 22.14], [4.08, 0.07, 23.7], [2.02, 2.11, 23.65], [1.97, 0.18, 25.62], [4.02, 2.33, 26.43], [2.05, 4.09, 6.65], [4.08, 6.12, 7.74], [0.0, 4.09, 9.24], [2.05, 6.14, 9.23], [2.04, 4.09, 10.72], [0.0, 6.13, 11.79], [2.04, 4.09, 13.93], [0.0, 6.13, 14.97], [0.0, 4.09, 16.45], [2.04, 6.13, 16.45], [2.04, 4.09, 17.93], [0.0, 6.13, 18.98], [2.04, 4.09, 21.12], [4.09, 6.24, 22.17], [4.07, 4.07, 23.6], [2.04, 6.07, 23.62], [2.02, 4.11, 24.85], [-0.01, 5.96, 26.19], [2.05, 8.18, 6.65], [4.08, 10.21, 7.74], [0.0, 8.18, 9.24], [2.05, 10.22, 9.23], [2.04, 8.18, 10.72], [0.0, 10.22, 11.79], [2.04, 8.18, 13.93], [0.0, 10.22, 14.97], [0.0, 8.18, 16.45], [2.04, 10.22, 16.45], [2.04, 8.18, 17.93], [0.0, 10.22, 18.98], [2.04, 8.18, 21.12], [0.01, 10.07, 22.32], [0.01, 8.15, 23.68], [2.07, 10.3, 23.69], [2.05, 8.07, 25.72], [0.11, 10.2, 26.28], [2.05, 12.27, 6.65], [4.08, 14.3, 7.74], [0.0, 12.27, 9.24], [2.05, 14.31, 9.23], [2.04, 12.26, 10.72], [0.0, 14.31, 11.79], [2.04, 12.26, 13.93], [0.0, 14.31, 14.97], [0.0, 12.26, 16.45], [2.04, 14.31, 16.45], [2.04, 12.26, 17.93], [0.0, 14.31, 18.98], [2.04, 12.26, 21.12], [4.08, 14.3, 21.96], [0.0, 12.31, 23.65], [2.03, 14.35, 23.63], [2.04, 12.3, 24.96], [4.04, 14.26, 26.21], [2.05, 16.36, 6.65], [4.08, 18.39, 7.74], [0.0, 16.36, 9.24], [2.05, 18.4, 9.23], [2.04, 16.35, 10.72], [0.0, 18.39, 11.79], [2.04, 16.35, 13.93], [0.0, 18.39, 14.97], [0.0, 16.35, 16.45], [2.04, 18.39, 16.45], [2.04, 16.35, 17.93], [0.0, 18.39, 18.98], [2.04, 16.35, 21.12], [4.07, 18.55, 22.33], [4.07, 16.34, 23.72], [2.03, 18.31, 23.71], [2.04, 16.3, 24.98], [-0.02, 18.58, 26.21], [3.92, 13.02, 44.53], [1.88, 14.09, 43.96], [3.92, 15.39, 42.45], [3.92, 13.17, 41.01], [1.87, 14.26, 40.37], [3.92, 13.18, 38.61], [1.87, 14.27, 37.99], [3.91, 15.44, 36.55], [3.92, 13.2, 35.1], [1.87, 14.29, 34.48], [3.89, 13.18, 32.78], [1.85, 14.26, 32.1], [3.9, 15.32, 30.76], [3.89, 13.38, 29.21], [1.86, 14.43, 28.74], [1.88, 9.61, 44.53], [3.92, 10.68, 43.96], [1.87, 11.99, 42.45], [1.87, 9.76, 41.01], [3.92, 10.86, 40.37], [1.87, 9.77, 38.61], [3.92, 10.87, 37.99], [1.87, 12.03, 36.55], [1.87, 9.8, 35.1], [3.91, 10.89, 34.48], [1.9, 9.82, 32.61], [3.93, 10.99, 32.02], [1.78, 12.22, 30.79], [1.72, 9.91, 29.17], [3.78, 11.03, 29.17], [3.92, 6.21, 44.53], [1.88, 7.27, 43.96], [3.92, 8.58, 42.45], [3.92, 6.36, 41.01], [1.87, 7.45, 40.37], [3.92, 6.37, 38.61], [1.87, 7.46, 37.99], [3.91, 8.63, 36.55], [3.92, 6.39, 35.1], [1.87, 7.48, 34.48], [3.98, 6.34, 32.7], [1.93, 7.51, 32.07], [0.1, 8.44, 30.48], [-0.01, 6.5, 29.11], [2.0, 7.86, 28.01], [1.88, 2.8, 44.53], [3.92, 3.87, 43.96], [1.87, 5.17, 42.45], [1.87, 2.95, 41.01], [3.92, 4.04, 40.37], [1.87, 2.96, 38.61], [3.92, 4.05, 37.99], [1.87, 5.22, 36.55], [1.87, 2.99, 35.1], [3.91, 4.08, 34.48], [1.84, 3.06, 32.46], [3.9, 4.16, 31.94], [2.07, 5.8, 30.37], [2.18, 2.8, 28.96], [0.07, 4.0, 29.24], [3.92, 19.83, 44.53], [1.88, 0.46, 43.96], [3.92, 1.77, 42.45], [3.92, 19.98, 41.01], [1.87, 0.64, 40.37], [3.92, 19.99, 38.61], [1.87, 0.65, 37.99], [3.91, 1.81, 36.55], [3.92, 20.02, 35.1], [1.87, 0.67, 34.48], [3.88, 20.01, 32.74], [1.87, 0.61, 32.05], [3.58, 1.47, 30.37], [3.93, 19.91, 29.04], [1.93, 0.47, 28.01], [1.88, 16.43, 44.53], [3.92, 17.49, 43.96], [1.87, 18.8, 42.45], [1.87, 16.58, 41.01], [3.92, 17.67, 40.37], [1.87, 16.59, 38.61], [3.92, 17.68, 37.99], [1.87, 18.85, 36.55], [1.87, 16.61, 35.1], [3.91, 17.7, 34.48], [1.85, 16.69, 32.62], [3.9, 17.74, 32.07], [1.8, 19.1, 30.61], [1.82, 16.58, 29.44], [3.85, 17.62, 29.11]], "largest_force_eV_per_A": 0.057}, "notes_on_the_results": {"warnings": ["The comparison with measurements had no search of the whole zone, and took every spin–orbit shift from r²SCAN, so it doesn't test how the edges of PbClF are found here."]}, "run_times": ["structure search with the learned potential PET-MAD and D3 (180 atoms): 559 s on 16 vCPUs (AMD EPYC).", "r²SCAN+rVV10 potentials and edges of a bulk crystal in our DFT code, 2 runs (5 to 6 atoms): 6 s each on 16 vCPUs (AMD EPYC).", "HSE06 band edges of a bulk crystal in our DFT code, 2 runs (5 to 6 atoms): 7 s each on 16 vCPUs (AMD EPYC).", "r²SCAN+rVV10 relaxation of a slab in our DFT code, 3 runs (90 to 180 atoms): 99 to 4,481 s each on 16 vCPUs (AMD EPYC, Intel Xeon).", "r²SCAN+rVV10 single point of a slab in our DFT code, 3 runs (90 to 180 atoms): 67 to 2,164 s each on 16 vCPUs (Intel Xeon).", "HSE06 band edges of PbClF, at listed points and over the zone, in our DFT code (6 atoms): 9 s on 16 vCPUs (AMD EPYC).", "HSE06 band edges of PbClF over the zone, without and with spin–orbit coupling, each started from r²SCAN, in our DFT code (6 atoms): 44 s on 16 vCPUs (Intel Xeon).", "HSE06 band edges of La₂O₃, at listed points and over the zone, in our DFT code (5 atoms): 16 s on 16 vCPUs (Intel Xeon)."]}